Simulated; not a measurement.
{"series": "Adsorption of N on metals with adsorbed O", "what_changes": "the metal, with its usual cover of O", "about": "These values are gathered from the members' own records, and the series may have further members that aren't given here. A pair of members is compared in the methods that have both. The methods disagree on it if two put it in opposite orders, each by more than any stated margin, and it's otherwise too close to tell if one is within that margin. Signs are counted likewise. A percentage is null where the mean size is within the margin. Agreement between methods doesn't show that they're right.", "quantities": [{"quantity": "adsorption energy, in eV", "methods_and_checks": ["Plane-wave PAW DFT, with one adsorbate in a periodic slab's cell. A learned potential proposed the poses, r²SCAN+rVV10 relaxed the best, and the other functionals took its lowest structure, which they relaxed again on metals and left as it was elsewhere, so another form may be lower in them. Each value is for the lowest structure found in which the adsorbate stays whole, counted from the clean slab and the free adsorbate, and is negative for binding. A member that reacted in every start, or in effect in its lowest structure, is missing. Reactions weren't searched for and no barrier was calculated, so a member with no remark on a lower product may be only metastable too. Members can also differ in their cell, as each one's coverage shows, and unlike surfaces in their slab's thickness and in how fully they're ended."], "members": [{"member": "Mo(110), with half a layer of O in threefold hollows (2×1)", "note": "0.9 per nm²; N bonded to the surface's Mo at 1.95 Å; its class is unchecked against measurements", "r²SCAN+rVV10": -5.98, "rev-vdW-DF2": -6.28, "vdW-DF2": -5.8, "RPBE": -5.75}, {"member": "Ru(0001), with a quarter layer of O in hcp hollows (2×2)", "note": "1.0 per nm²; N bonded to the surface's Ru at 1.87 Å; its class is unchecked against measurements", "r²SCAN+rVV10": -5.31, "rev-vdW-DF2": -5.65, "vdW-DF2": -5.07, "RPBE": -5.13}, {"member": "W(110), with half a layer of O in threefold hollows (2×1)", "note": "0.9 per nm²; N bonded to the surface's W at 1.95 Å, with 2 W–O bonds of the slab opened; its class is unchecked against measurements", "r²SCAN+rVV10": -6.21, "rev-vdW-DF2": -6.43, "vdW-DF2": -5.91, "RPBE": -5.96}, {"member": "Ir(111), with a quarter layer of O in fcc hollows (2×2)", "note": "1.0 per nm²; N bonded to the surface's Ir at 1.92 Å; its class is unchecked against measurements", "r²SCAN+rVV10": -4.68, "rev-vdW-DF2": -4.98, "vdW-DF2": -4.42, "RPBE": -4.52}, {"member": "Pt(111), with a quarter layer of O in fcc hollows (2×2)", "note": "0.9 per nm²; N bonded to the surface's O at 1.24 Å, with 2 Pt–O bonds of the slab opened; the search also met a lower product of a reaction, at -4.54 eV in r²SCAN+rVV10; its class is unchecked against measurements; its own record has a doubt", "r²SCAN+rVV10": -3.95}], "agreement": {"margin": 0.05, "all methods": {"on_each_member's_sign": {"agree": 4, "disagree": 0}, "on_each_pair's_order": {"agree": 6, "disagree": 0}}, "rev-vdW-DF2 against r²SCAN+rVV10": {"on_each_member's_sign": {"agree": 4, "disagree": 0}, "on_each_pair's_order": {"agree": 6, "disagree": 0}, "mean_difference": -0.29, "mean_absolute_difference_as_percent_of_the_mean_size": 5.2, "mean_absolute_difference_in_changes_between_members_as_percent_of_their_mean_size": 6.8}, "vdW-DF2 against r²SCAN+rVV10": {"on_each_member's_sign": {"agree": 4, "disagree": 0}, "on_each_pair's_order": {"agree": 6, "disagree": 0}, "mean_difference": 0.245, "mean_absolute_difference_as_percent_of_the_mean_size": 4.4, "mean_absolute_difference_in_changes_between_members_as_percent_of_their_mean_size": 7.2}, "RPBE against r²SCAN+rVV10": {"on_each_member's_sign": {"agree": 4, "disagree": 0}, "on_each_pair's_order": {"agree": 6, "disagree": 0}, "mean_difference": 0.205, "mean_absolute_difference_as_percent_of_the_mean_size": 3.7, "mean_absolute_difference_in_changes_between_members_as_percent_of_their_mean_size": 6.1}}}]}